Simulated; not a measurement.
{"property": "nucleation of a metal on a surface: a small cluster, flat against heaped", "metal": "Zn", "atoms": 2, "substrate": "Mo(110)", "series": ["Zn clusters on Mo(110), by the number of atoms", "Clusters of 2 atoms on Mo(110), by the metal", "Clusters of 2 Zn atoms, by the substrate"], "slab": "The slab was cut from the bulk crystal, and its lowest 48 atoms are held. Its cell has 96 atoms.", "method": "Plane-wave PAW DFT, with a dipole correction, a 3×3 k-mesh and 0.15 eV of Gaussian smearing, from which the energies are extrapolated to none. r²SCAN+rVV10 (cutoff 450 eV) chose the structures. RPBE (420 eV) and PBEsol (420 eV) relaxed those again wherever they give a value, with no wider search. Each of these has its own lattice constant. In the DFT code each final energy had a search for lower electronic states with collinear spins, which doesn't try every magnetic order. There is no spin–orbit, zero-point or thermal term, and no vibrations were calculated. The free atom is in each method's lowest state, which needn't be the real atom's.", "search": "The learned potentials PET-MAD-S v1.6.0 and PET-OMat-S v1.0.0 (with D3) relaxed 200 random, grown and altered starts, and any that split or came within 4.3 Å of its periodic image was dropped. r²SCAN+rVV10 at 450 eV on a 2×2 k-mesh shifted off Γ began to relax 8 of their low structures, and went on with 3, of which 3 had the full settings. A potential also chose some of the relaxations' steps, but every structure here ends on DFT's own forces (at most 0.06 eV/Å, or 0.08 in the other relaxed methods).", "definitions": "A cluster is heaped if an atom sits on top of others, or stands over 1.2 Å above one and clearly further from the slab, so an upright one counts. Any other is called flat, and can be tilted, puckered or even three-dimensional. Either may be a saddle. One under which a bond of the slab has parted counts apart, as reacted. Reactions, alloying and defects weren't searched for. But for their difference, the energies are of the lower of flat and heaped, and a positive binding is a gain.", "known_errors": "This method missed our own marks against measurements. In r²SCAN+rVV10, dimers' binding on metals had a median error of 47% (0.09 eV; always guessing the measured median gives 34%), too strong in 6 of 14, with the right sign in 10 of 11 changes over 0.1 eV. Lone atoms' binding, nearly all on metals, had a median error of 26% (0.53 eV; always guessing the measured median gives 15%), too strong in 21 of 26, with the right sign in 48 of 62 changes over 0.1 eV. Whether the flat cluster of six is the lower gave the observed wetting in 50 of 59 pairs, and wrongly said 'wets' in 9 and 'does not wet' in 0, while guessing that metals alone are wetted gets 50. No nitride, silica or passivated face was among these. A search of twice the effort from another seed, on 25 random pairs of this sort, ended over 0.1 eV lower for 8 of 129 structures and as much higher for 1 (by at most 1.2 eV, or 11% of that one's binding against free atoms). It found 6 forms that the first hadn't, and missed 3. With a denser mesh (and a metal one layer thicker) or a wider sheet, the binding per atom of 12 clusters of four against free atoms moved by at most 0.09 eV (2%). Heaped less flat moved by at most 0.11 eV (10% of its mean size), but for one case whose new search missed the lowest heap, by 2.0 eV.", "energies_eV": {"heaped less flat, for the whole cluster (positive if flat is lower)": {"r²SCAN+rVV10": 1.49, "RPBE": 0.93, "PBEsol": 1.44}, "binding per atom, against lone adatoms": {"r²SCAN+rVV10": 0.11, "RPBE": 0.04, "PBEsol": 0.1}, "binding of the last atom, against a lone adatom": {"r²SCAN+rVV10": 0.22, "RPBE": 0.09, "PBEsol": 0.2}, "energy per atom over the bulk metal": {"r²SCAN+rVV10": -0.33, "RPBE": -0.44, "PBEsol": -0.34}, "binding per atom, against free atoms": {"r²SCAN+rVV10": 2.02, "RPBE": 1.18, "PBEsol": 1.93}}, "agreement_on_the_sign": {"heaped less flat, for the whole cluster (positive if flat is lower)": "all 3 methods agree", "binding per atom, against lone adatoms": "too close to tell, as a value is within 0.04 eV of zero"}, "structures_in_r²SCAN+rVV10": {"surface_cell_ang": [[10.89, -7.7], [7.26, 10.27]], "flat": {"shape": "a line", "raised_atoms": 0, "distances_between_neighbours_ang": [2.64], "each_atom's_nearest_in_the_slab_ang": ["Mo 2.58, Mo 2.58, Mo 2.92, Mo 2.95", "Mo 2.58, Mo 2.58, Mo 2.92, Mo 2.95"], "heights_over_the_clean_slab's_highest_atom_but_H_ang": [1.98, 1.98], "largest_move_of_a_slab_atom_but_H_ang": 0.1, "bader_charge_e": -0.25, "atoms'_Hirshfeld_moments_muB": [0.0, 0.0], "moment_of_the_cell_muB": 0.0, "work_function_eV": 4.59, "binding_within_the_cluster_lifted_off_and_frozen_eV": 0.03, "binding_of_that_frozen_cluster_to_the_slab_eV": 4.0, "distance_to_its_periodic_image_ang": 11.2, "atoms_from_its_middle_ang": ["Zn 1.32 0.05 0.00", "Zn -1.32 -0.05 0.00"], "nearest_slab_atoms_ang": ["Mo 2.32 1.33 -2.00", "Mo -2.32 -1.33 -2.01", "Mo -0.41 1.36 -1.95", "Mo 0.41 -1.36 -1.95", "Mo 3.15 -1.26 -1.91", "Mo -3.15 1.26 -1.91"]}, "heaped": {"shape": "a line", "raised_atoms": 1, "distances_between_neighbours_ang": [2.46], "each_atom's_nearest_in_the_slab_ang": ["Mo 4.61", "Mo 2.58, Mo 2.59, Mo 2.94, Mo 2.95"], "heights_over_the_clean_slab's_highest_atom_but_H_ang": [4.42, 2.0], "largest_move_of_a_slab_atom_but_H_ang": 0.06, "bader_charge_e": -0.01, "atoms'_Hirshfeld_moments_muB": [0.0, 0.0], "moment_of_the_cell_muB": 0.0, "work_function_eV": 4.28, "binding_within_the_cluster_lifted_off_and_frozen_eV": -0.07, "binding_of_that_frozen_cluster_to_the_slab_eV": 2.62, "distance_to_its_periodic_image_ang": 12.4, "atoms_from_its_middle_ang": ["Zn -0.18 -0.12 1.21", "Zn 0.18 0.12 -1.21"], "nearest_slab_atoms_ang": ["Mo 1.11 1.45 -3.23", "Mo -0.76 -1.20 -3.23", "Mo 1.98 -1.15 -3.16", "Mo -1.63 1.40 -3.16"]}}, "lone_adatom": {"binding_against_the_free_atom_eV": {"r²SCAN+rVV10": 1.91, "RPBE": 1.13, "PBEsol": 1.82}, "in_r²SCAN+rVV10": {"each_atom's_nearest_in_the_slab_ang": ["Mo 2.58, Mo 2.58, Mo 2.93, Mo 2.96"], "heights_over_the_clean_slab's_highest_atom_but_H_ang": [1.99], "largest_move_of_a_slab_atom_but_H_ang": 0.05, "bader_charge_e": -0.1, "atoms'_Hirshfeld_moments_muB": [0.0], "moment_of_the_cell_muB": 0.0, "work_function_eV": 4.63}}, "free_atom's_unpaired_electrons": {"r²SCAN+rVV10": 0.0, "RPBE": 0.0, "PBEsol": 0.0}, "bulk_metal_cohesive_energy_eV": {"r²SCAN+rVV10": 1.69, "RPBE": 0.74, "PBEsol": 1.58}, "clean_slab_in_r²SCAN+rVV10": {"work_function_eV": 4.75}, "run_times": ["search for a cluster's structures on the learned potential PET-MAD-S v1.6.0, 2 runs (97 to 98 atoms): 81 to 239 s each on 8 vCPUs (Intel Xeon).", "search for a cluster's structures on the learned potential PET-OMat-S v1.0.0, 2 runs (97 to 98 atoms): 91 to 147 s each on 8 vCPUs (Intel Xeon).", "r²SCAN+rVV10 points of a first look at a cluster (first steps chosen on PET-MAD-S v1.6.0, corrected to them), in the DFT code, 5 runs (97 to 98 atoms): 19 to 26 s each on one H100.", "r²SCAN+rVV10 points of a first look at a cluster (first steps chosen on PET-OMat-S v1.0.0, corrected to them), in the DFT code, 6 runs (97 to 98 atoms): 17 to 21 s each on one H100.", "r²SCAN+rVV10 points that relax a cluster (first steps chosen on PET-OMat-S v1.0.0, corrected to them), in the DFT code, 3 runs (97 to 98 atoms): 14 to 19 s each on one H100.", "r²SCAN+rVV10 points that relax a cluster (first steps chosen on PET-MAD-S v1.6.0, corrected to them), in the DFT code (98 atoms): 26 s on one H100.", "r²SCAN+rVV10 points that relax a cluster, with the search for lower states (first steps chosen on PET-OMat-S v1.0.0, corrected to them), in the DFT code, 3 runs (97 to 98 atoms): 52 to 53 s each on one H100.", "r²SCAN+rVV10 points that relax a cluster, with the search for lower states (first steps chosen on PET-MAD-S v1.6.0, corrected to them), in the DFT code (98 atoms): 53 s on one H100.", "RPBE points that relax a cluster, with the search for lower states (first steps chosen on PET-OMat-S v1.0.0, corrected to them), in the DFT code, 2 runs (97 to 98 atoms): 33 to 34 s each on one H100.", "PBEsol points that relax a cluster, with the search for lower states (first steps chosen on PET-OMat-S v1.0.0, corrected to them), in the DFT code, 2 runs (97 to 98 atoms): 36 to 37 s each on one H100.", "r²SCAN+rVV10 single points of a cluster lifted off its slab, with the search for lower states, in the DFT code, 2 runs (2 atoms): 9 s each on one H100.", "RPBE points that relax a cluster, with the search for lower states (first steps chosen on PET-MAD-S v1.6.0, corrected to them), in the DFT code (98 atoms): 39 s on one H100.", "PBEsol points that relax a cluster, with the search for lower states (first steps chosen on PET-MAD-S v1.6.0, corrected to them), in the DFT code (98 atoms): 37 s on one H100.", "r²SCAN+rVV10 relaxation of a bulk metal in the DFT code, 2 runs (1 to 2 atoms): 9 to 10 s each on 8 vCPUs (AMD EPYC).", "r²SCAN+rVV10 relaxation of a clean slab (96 atoms): 973 s on 16 vCPUs (AMD EPYC).", "test of whether clusters break a slab's bonds, on the learned potential PET-MAD-S v1.6.0 (100 atoms): 72 s on 4 vCPUs (Intel Xeon).", "test of whether clusters break a slab's bonds, on the learned potential PET-OMat-S v1.0.0 (100 atoms): 53 s on 4 vCPUs (Intel Xeon).", "RPBE relaxation of a bulk metal in the DFT code, 2 runs (1 to 2 atoms): 7 to 8 s each on 8 vCPUs (AMD EPYC).", "RPBE relaxation of a clean slab, 2 runs (96 atoms): 52 to 406 s each on 16 vCPUs (AMD EPYC).", "PBEsol relaxation of a bulk metal in the DFT code, 2 runs (1 to 2 atoms): 7 to 8 s each on 8 vCPUs (AMD EPYC).", "PBEsol relaxation of a clean slab, 2 runs (96 atoms): 48 to 577 s each on 16 vCPUs (AMD EPYC).", "r²SCAN+rVV10 single point of a clean slab, with the search for lower states, in the DFT code (96 atoms): 891 s on 16 vCPUs (AMD EPYC).", "r²SCAN+rVV10 states of a free atom in the DFT code (1 atoms): 23 s on 8 vCPUs (AMD EPYC).", "RPBE single point of a clean slab, with the search for lower states, in the DFT code (96 atoms): 519 s on 16 vCPUs (AMD EPYC).", "RPBE states of a free atom in the DFT code (1 atoms): 7 s on 8 vCPUs (AMD EPYC).", "PBEsol single point of a clean slab, with the search for lower states, in the DFT code (96 atoms): 446 s on 16 vCPUs (AMD EPYC).", "PBEsol states of a free atom in the DFT code (1 atoms): 11 s on 8 vCPUs (AMD EPYC)."]}